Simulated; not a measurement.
{"material": "F-43m GaAs(100) on Fm-3m NiO(100)", "family": "junctions of semiconductors and insulators", "design": {"substrate": "NiO", "film": "GaAs", "fit": 1}, "method": "One abrupt interface between two stoichiometric slabs in vacuum, at 0 K, with the film strained to the substrate. Indices are on the axes of each space group's standard setting. Each crystal was relaxed beforehand in r²SCAN+rVV10 in VASP. The learned potential PET-MAD ranked its faces and endings, and with D3 chose the arrangement, and but for magnetic metals and some other magnets set the film's thinning and inner displacements and each slab's far face, which DFT holds as they are. r²SCAN+rVV10 in our DFT code (PAW, 480 eV, dipole correction) relaxed up to 6 Å on each side of the interface, and the same atoms of each slab alone, for up to three pairs of endings. The values are those of the pair with the highest work of separation less the cost of its two cuts, which is the potential's less what the bare slabs gain in DFT. Band edges are those of the unstrained bulk crystals in HSE06, plus any spin–orbit shift from r²SCAN in VASP, lined up by the atoms' potentials in each slab's middle, and followed to the interface along any field there.", "check_against_measurements": {"summary": "The valence offsets were compared with published measurements on 103 pairs, whatever face was measured, and the conduction offsets on 40, many of them derived from measured gaps. They were 0.91 and 0.93 eV off (root mean square). Half of the valence offsets were within 0.38 eV, but 19 missed by over 1 eV, and the worst by 3.9 eV. Sorted afterwards, those with a face that is said to be made neutral by a partly filled plane, or with a warning of a field, did no better than predicting no change, and those with a gap of over 6 eV were about 1.2 eV off. The work and the dipole are unchecked. About a fifth of the library was added after this comparison: most of its magnets, ordered alloys and semimetals, every crystal of over 24 atoms, and those with Pr, Nd or a noble gas.", "properties": {"valence offset": {"bar": "missed, with a mean error in a change of 0.92 eV, against a bar of 0.35 and 1.76 for predicting no change", "least_change_taken_as_resolved": "0.95 eV"}, "conduction offset": {"bar": "missed, with a mean error in a change of 0.70 eV, against a bar of 0.35 and 1.42 for predicting no change", "least_change_taken_as_resolved": "0.95 eV"}}}, "known_limit": "Our DFT code often warns that a k-mesh, which is shifted off Γ, lacks the crystal's symmetry. For 107 bulk crystals with that warning, the HSE06 gaps were within 0.1 eV of VASP's. Its effect on the slabs is untested.", "warnings": ["HSE06 can miss a magnet's gap by over 1 eV. It makes those of iron(III)'s and chromium(III)'s oxides too wide, and those of manganese(II)'s compounds too narrow.", "Nothing tests how far the two crystals would react in time, or whether this interface could be grown. Other faces, endings or oxygen contents can give very different values."], "caution": "Some of these results are doubtful; see the notes after them.", "substrate": {"formula": "NiO", "space_group": "Fm-3m", "lattice_lengths_A": [4.149, 4.149, 4.149], "face": "(100)", "cells_in_the_ending": 1, "outer_planes_before_relaxing": "Ni₂O₂, Ni₂O₂ at 2.1 Å", "on_the_relaxed_bare_face": "each element's outermost atom lies at a depth of 0.0 Å for O and 0.0 Å for Ni", "space_group_note": "The group is that without the spins. The cell was relaxed in a magnetic order of lower symmetry.", "hse06_gap_eV": 4.63, "r2scan_rvv10_gap_without_spin_orbit_coupling_eV": 2.4, "spin_orbit_coupling_included": false, "bare_ionisation_energy_eV": 6.06, "bare_electron_affinity_eV": 1.43}, "film": {"formula": "GaAs", "space_group": "F-43m", "lattice_lengths_A": [5.65, 5.65, 5.65], "face": "(100)", "cells_in_the_ending": 2, "outer_planes_before_relaxing": "Ga, As₂ at 1.4 Å, Ga₂ at 2.8 Å", "on_the_relaxed_bare_face": "each element's outermost atom lies at a depth of 0.0 Å for Ga and 0.1 Å for As", "note": "The lattice lengths are the unstrained crystal's, and the bare levels the strained film's.", "hse06_gap_eV": 1.31, "r2scan_rvv10_gap_without_spin_orbit_coupling_eV": 1.02, "spin_orbit_coupling_included": true, "bare_ionisation_energy_eV": 5.01, "bare_electron_affinity_eV": 3.7}, "fit": "2 cells of GaAs(100) on 2 of NiO(100), with [001] along [01-1], in 34.4 Å² and 104 atoms; the film is strained by +4.0% and +3.8% in the plane and −3.5% along its normal", "values": {"valence_offset_eV": 1.84, "conduction_offset_eV": -1.48, "work_of_separation_J_per_m2": 1.12, "shortest_distance_across_A": 1.95, "interface_dipole_eV": 0.79, "alignment": "straddling (type I), with the lower conduction edge in GaAs and the higher valence edge in GaAs"}, "standard_errors": {}, "definitions": {"valence_offset_eV": "The film's valence edge less the substrate's.", "conduction_offset_eV": "The film's conduction edge less the substrate's.", "work_of_separation_J_per_m2": "The energy to part the interface into two relaxed slabs, with the film still strained.", "shortest_distance_across_A": "The shortest distance between an atom of the substrate and one of the film.", "interface_dipole_eV": "How far joining raises the film's levels against the substrate's, from where a common vacuum level puts them."}, "search": ["the learned potential PET-MAD, with D3's dispersion, relaxed 32 placings of 2 pairs of endings, and has a work of separation of 0.75 J/m² for this one", "NiO ends, before relaxing and in one cell of its face, in Ni₂O₂, Ni₂O₂ at 2.1 Å", "GaAs(100) is made neutral by a partly filled outer plane, and ends, before relaxing and in 2 cells of its face, in Ga, As₂ at 1.4 Å, Ga₂ at 2.8 Å", "the potential has no spin, and was given Mg in place of Ni"], "other_endings": ["in the same DFT with GaAs ending in As, Ga₂ at 1.4 Å, As₂ at 2.8 Å, which ranks 1.00 J/m² behind: valence offset +0.36 eV, conduction offset −2.97 eV, dipole +0.23 eV and work of separation 0.48 J/m², with a bare ionisation energy of 5.94 eV for GaAs and As–Ni nearest across (its joined cell's furthest atom, of As, moved 0.73 Å; less sure, for states deep in a bare slab's gap)"], "bonding": "shortest distance across 1.95 Å (Ga–O, the film's atom first); contacts within 1.17 times their covalent radii and 0.7 Å of both atoms' shortest: Ga–O 2.9 per nm² at 1.95 Å, As–Ni 5.8 per nm² at 2.63 Å", "magnetism": ["bulk NiO is antiferromagnetic, with 1.6 µB on Ni, which came lowest from 3 collinear starts in VASP's r²SCAN before it was relaxed, by 170 meV for each magnetic atom; longer and non-collinear orders weren't tried, and the real crystal's may differ", "in our DFT code's spheres, which differ from VASP's, its magnetic atoms nearest the interface have 1.5 µB on Ni, against 1.6 µB on Ni at the bare face; inside the slab they have 1.6 µB on Ni", "NiO's cells are counted as magnetic ones, and its slab's moments needn't cancel", "with spins started as in the bulk, the joined cell has 0.0 µB, and its parts 0.0"], "moments_of_the_structures_atoms_bohr_magnetons": [1.56, 0.06, -1.56, -0.06, 1.58, -0.03, -1.58, 0.03, 1.56, -0.0, -1.56, 0.0, 1.57, -0.0, -1.57, 0.0, 1.57, 0.0, -1.57, 0.0, 1.57, -0.0, -1.57, -0.0, 1.57, -0.01, -1.56, -0.02, 1.56, 0.05, -1.57, 0.0, 1.52, -0.03, -1.52, 0.06, 1.56, 0.06, -1.56, -0.06, 1.58, -0.03, -1.58, 0.03, 1.56, -0.0, -1.56, 0.0, 1.57, -0.0, -1.57, 0.0, 1.57, -0.0, -1.57, 0.0, 1.57, 0.0, -1.57, 0.0, 1.56, -0.01, -1.57, 0.01, 1.56, -0.0, -1.56, -0.04, 1.52, -0.06, -1.52, 0.06, -0.0, 0.0, -0.0, 0.0, -0.0, -0.0, 0.0, 0.0, -0.0, -0.0, 0.0, -0.0, 0.0, -0.0, 0.0, 0.0, -0.0, -0.0, 0.0, -0.0, 0.0, -0.0, 0.0, 0.0, -0.0, -0.0, 0.0, -0.0, 0.0, -0.03, 0.02, -0.0], "structure": {"cell_A": [[0.0, 5.862, 0.0], [-5.873, 0.0, 0.0], [0.0, 0.0, 53.76]], "symbols": "Ni O Ni O Ni O Ni O Ni O Ni O Ni O Ni O Ni O Ni O Ni O Ni O Ni O Ni O Ni O Ni O Ni O Ni O Ni O Ni O Ni O Ni O Ni O Ni O Ni O Ni O Ni O Ni O Ni O Ni O Ni O Ni O Ni O Ni O Ni O Ni O Ga As As Ga Ga As As Ga Ga As As Ga Ga As As Ga Ga As As Ga Ga As As Ga Ga As As Ga Ga As As Ga", "substrate_atoms": 72, "positions_from_the_learned_potential_A": [[-2.94, 5.84, 7.37], [-1.47, 1.44, 7.36], [-2.94, 2.91, 7.38], [-1.47, 4.37, 7.36], [-1.47, 1.44, 9.47], [-2.94, 2.91, 9.5], [-1.47, 4.37, 9.47], [-2.94, 5.84, 9.49], [-2.94, 2.91, 11.58], [-1.47, 4.37, 11.6], [-2.94, 5.84, 11.58], [-1.47, 1.44, 11.6], [-1.47, 4.37, 13.69], [-2.94, 5.84, 13.69], [-1.47, 1.44, 13.69], [-2.94, 2.91, 13.69], [-2.94, 5.84, 15.76], [-1.47, 1.45, 15.76], [-2.94, 2.91, 15.76], [-1.47, 4.38, 15.76], [-1.47, 1.45, 17.84], [-2.94, 2.92, 17.84], [-1.47, 4.38, 17.84], [-2.94, 5.85, 17.84], [-2.93, 2.92, 19.95], [-1.47, 4.38, 19.93], [-2.93, 5.85, 19.94], [-1.47, 1.45, 19.92], [-1.47, 4.38, 22.06], [-2.92, 0.0, 22.03], [-1.47, 1.45, 22.0], [-2.92, 2.9, 22.03], [-2.97, 5.81, 24.13], [-1.47, 1.45, 24.43], [-2.98, 2.96, 24.27], [-1.47, 4.38, 24.11], [-0.0, 5.84, 7.37], [-4.41, 1.44, 7.36], [-0.0, 2.91, 7.38], [-4.41, 4.37, 7.36], [-4.41, 1.44, 9.47], [-0.0, 2.91, 9.5], [-4.41, 4.37, 9.47], [-0.0, 5.84, 9.49], [-0.0, 2.91, 11.58], [-4.41, 4.37, 11.6], [-0.0, 5.84, 11.58], [-4.41, 1.44, 11.6], [-4.4, 4.37, 13.69], [-5.87, 5.84, 13.69], [-4.4, 1.44, 13.69], [-5.87, 2.91, 13.69], [-5.87, 5.84, 15.76], [-4.4, 1.45, 15.76], [-5.87, 2.91, 15.76], [-4.4, 4.38, 15.76], [-4.4, 1.45, 17.84], [-5.87, 2.92, 17.84], [-4.4, 4.38, 17.84], [-5.87, 5.85, 17.84], [-5.87, 2.92, 19.94], [-4.4, 4.38, 19.94], [-5.87, 5.85, 19.95], [-4.4, 1.45, 19.93], [-4.4, 4.38, 22.04], [-0.01, 0.0, 22.03], [-4.4, 1.45, 22.06], [-0.01, 2.9, 22.03], [-5.83, 5.8, 24.27], [-4.4, 1.45, 24.11], [-5.83, 2.95, 24.12], [-4.4, 4.38, 24.05], [-4.39, 4.39, 46.4], [-0.15, 2.76, 46.33], [-2.76, 0.15, 46.33], [-1.46, 4.38, 44.87], [-4.39, 1.46, 44.87], [-2.92, 2.92, 43.47], [-5.86, 5.85, 43.47], [-4.4, 4.38, 42.11], [-1.46, 1.45, 42.11], [-5.86, 2.91, 40.75], [-2.93, 5.84, 40.75], [-1.46, 4.38, 39.39], [-4.4, 1.45, 39.39], [-2.93, 2.91, 38.03], [-5.86, 5.84, 38.03], [-4.4, 4.38, 36.66], [-1.46, 1.45, 36.66], [-5.86, 2.91, 35.3], [-2.93, 5.84, 35.3], [-1.46, 4.38, 33.94], [-4.4, 1.45, 33.94], [-2.93, 2.91, 32.57], [-5.86, 5.84, 32.57], [-4.4, 4.38, 31.21], [-1.46, 1.45, 31.22], [-5.87, 2.91, 29.85], [-2.93, 5.85, 29.85], [-1.46, 4.38, 28.5], [-4.4, 1.45, 28.49], [-3.08, 3.07, 27.08], [-5.72, 5.69, 27.07], [-1.46, 1.45, 26.5]], "relaxed_positions_A": [[-2.94, 5.84, 7.37], [-1.47, 1.44, 7.36], [-2.94, 2.91, 7.38], [-1.47, 4.37, 7.36], [-1.47, 1.44, 9.47], [-2.94, 2.91, 9.5], [-1.47, 4.37, 9.47], [-2.94, 5.84, 9.49], [-2.94, 2.91, 11.58], [-1.47, 4.37, 11.6], [-2.94, 5.84, 11.58], [-1.47, 1.44, 11.6], [-1.47, 4.37, 13.69], [-2.94, 5.84, 13.69], [-1.47, 1.44, 13.69], [-2.94, 2.91, 13.69], [-2.94, 5.84, 15.76], [-1.47, 1.45, 15.76], [-2.94, 2.91, 15.76], [-1.47, 4.38, 15.76], [-1.47, 1.45, 17.84], [-2.94, 2.92, 17.84], [-1.47, 4.38, 17.84], [-2.94, 5.85, 17.84], [-2.93, 2.92, 19.93], [-1.47, 4.38, 19.92], [-2.93, 5.85, 19.92], [-1.47, 1.45, 19.93], [-1.47, 4.39, 22.02], [-2.92, 0.01, 22.01], [-1.47, 1.46, 22.02], [-2.92, 2.91, 22.02], [-2.98, 5.82, 24.05], [-1.47, 1.46, 24.28], [-2.98, 2.98, 24.2], [-1.47, 4.39, 24.04], [-0.0, 5.84, 7.37], [-4.41, 1.44, 7.36], [-0.0, 2.91, 7.38], [-4.41, 4.37, 7.36], [-4.41, 1.44, 9.47], [-0.0, 2.91, 9.5], [-4.41, 4.37, 9.47], [-0.0, 5.84, 9.49], [-0.0, 2.91, 11.58], [-4.41, 4.37, 11.6], [-0.0, 5.84, 11.58], [-4.41, 1.44, 11.6], [-4.4, 4.37, 13.69], [-5.87, 5.84, 13.69], [-4.4, 1.44, 13.69], [-5.87, 2.91, 13.69], [-5.87, 5.84, 15.76], [-4.4, 1.45, 15.76], [-5.87, 2.91, 15.76], [-4.4, 4.38, 15.76], [-4.4, 1.45, 17.84], [-5.87, 2.92, 17.84], [-4.4, 4.38, 17.84], [-5.87, 5.85, 17.84], [-5.87, 2.92, 19.92], [-4.4, 4.38, 19.92], [-5.87, 5.85, 19.93], [-4.4, 1.45, 19.92], [-4.4, 4.39, 21.97], [-0.01, 0.01, 22.02], [-4.4, 1.46, 22.02], [-0.02, 2.9, 22.01], [-5.82, 5.8, 24.2], [-4.4, 1.46, 24.04], [-5.83, 2.98, 24.04], [-4.4, 4.39, 23.95], [-4.4, 4.39, 46.19], [-0.15, 2.77, 46.12], [-2.77, 0.15, 46.12], [-1.46, 4.39, 44.66], [-4.39, 1.46, 44.66], [-2.92, 2.92, 43.27], [-5.87, 5.86, 43.26], [-4.4, 4.38, 41.91], [-1.46, 1.45, 41.91], [-5.87, 2.92, 40.55], [-2.93, 5.85, 40.55], [-1.46, 4.38, 39.18], [-4.4, 1.45, 39.18], [-2.93, 2.92, 37.82], [-5.87, 5.85, 37.82], [-4.4, 4.38, 36.46], [-1.46, 1.45, 36.46], [-5.87, 2.92, 35.1], [-2.93, 5.85, 35.1], [-1.46, 4.38, 33.73], [-4.4, 1.45, 33.73], [-2.93, 2.92, 32.37], [-5.87, 5.85, 32.37], [-4.4, 4.38, 31.0], [-1.46, 1.45, 31.01], [-5.87, 2.91, 29.64], [-2.93, 5.86, 29.64], [-1.46, 4.39, 28.25], [-4.4, 1.45, 28.25], [-3.08, 3.07, 26.83], [-5.72, 5.71, 26.82], [-1.46, 1.46, 26.23]], "largest_force_eV_per_A": 0.068}, "notes_on_the_results": {"warnings": ["GaAs's bare levels, and so the dipole, are those of its partly filled plane, and may be far from a real surface's. So may the line-up, where the crystals hardly bond."]}, "run_times": ["structure search with the learned potential PET-MAD and D3 (104 atoms): 199 s on 16 vCPUs (AMD EPYC).", "r²SCAN+rVV10 potentials and edges of a bulk crystal in our DFT code, 2 runs (2 to 4 atoms): 7 to 9 s each on 16 vCPUs (AMD EPYC, Intel Xeon).", "HSE06 band edges of a bulk crystal in our DFT code, 2 runs (2 to 4 atoms): 9 to 11 s each on 16 vCPUs (AMD EPYC, Intel Xeon).", "r²SCAN+rVV10 relaxation of a slab in our DFT code, 6 runs (32 to 104 atoms): 38 to 4,087 s each on 16 vCPUs (AMD EPYC).", "r²SCAN+rVV10 single point of a slab in our DFT code, 5 runs (32 to 104 atoms): 17 to 303 s each on 16 vCPUs (AMD EPYC, Intel Xeon)."]}